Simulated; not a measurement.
{"reaction": "Ir(CH3O)2F4 + CH3OH → Ir(CH3O)3F3 + HF", "what": "Protolysis in the gas: the CH3O of CH3OH takes the place of F on Ir, and that leaves with its H.", "about": "One reaction of two uncharged molecules in the gas. The first is a precursor for atomic layer or chemical vapour deposition, a fragment of one or the product of its earlier exchanges, and the other a co-reactant, etchant, by-product or radical that it may meet. Such reactions run where doses overlap, and are only analogues of those on a surface. The reaction was listed by rule, so the same pair may react faster in another way, and its molecules may never have been made. Each is taken as a monomer, though some, such as BH3 and many of Al's, dimerise. Formulas show which atoms are joined, and no multiple bonds.", "method": {"program": "PySCF 2.15.1, in Gaussian basis sets with density fitting. Elements beyond Kr have scalar-relativistic core potentials, and lighter ones no relativity.", "search": "The learned potential OrbMol-v2 searched each molecule's shapes, conformers and spins. It sought the path from random guesses with the bonds half made, and by drawing the free molecules together, and followed each saddle down on both sides. Isomers of one complex are taken to interconvert freely.", "structures": "The lowest few forms of each molecule and the lowest path's saddles were relaxed in ωB97X-D3(BJ), in def2-TZVP with def2-SVP on C and H. So were that path's intermediates, and the reactants' complex and the deepest one where the potential binds them by over 34 kJ/mol, in one whole spin. That functional also gave the harmonic vibrations (by finite differences), the dipoles, the Mayer bond orders and the Hirshfeld charges, whose free atoms are spherical, spin-restricted Hartree–Fock ones.", "energies": "Single points on those structures in def2-TZVPD, with no counterpoise correction. ωB97M-V is the main method, and each molecule has the spin that is lowest in it. Open shells are unrestricted, and so is a singlet saddle, pair's complex or molecule with a partly filled d shell, where ωB97X-D3(BJ) finds that lower. Those states were tested for stability only in that functional, from which the others start. The d⁰ molecules of Cr, Ru and Os were tested too, unless a doubt says otherwise, but are taken as open shells only where all four functionals prefer that by 8 kJ/mol or more, since exact exchange favours it. Other singlet molecules are restricted and untested. r²SCAN has no exact exchange, and usually puts barriers too low. Spin–orbit coupling is left out, but for the levels of free O, OH and halogen atoms, which are from separate first-order PBE0 runs in our DFT code.", "thermal_terms": "Ideal gases at 1 bar, of rigid rotors with unscaled harmonic vibrations, each in one conformer. The entropy of modes under about 100 cm⁻¹ is damped by Grimme's formula. All the methods share these terms.", "rates": "Transition-state theory from the free reactants over each saddle, with Eckart's tunnelling. That is in series with their meeting, as hard spheres 5 Å across, and with the products' parting, by detailed balance with such a meeting (or for a single product, with its falling apart at kT/h). They're forward rates, in the limit of high pressure, with any complex in a steady state. An error of 10 kJ/mol changes one eightfold at 300 °C. The shared entropies' error can be tenfold too, and isn't in the spread."}, "known_errors": ["Against measurements on small molecules, ωB97M-V missed three of our five marks. Its reaction enthalpies are off by 7 kJ/mol on average (8%) in 27 cases with no transition metal, which passed, and by 20 (24%) in 14 with one, which missed. Its 16 rates of abstraction are off threefold on average, which passed. Its 12 other rates are off twentyfold, and their changes between like cases by 106%, which missed. The worst are its only two of transition metals: Ti(NMe2)4 with NH3 is ten million times too slow, for no known reason, and Fe(CO)4 with H2, which changes spin, 20,000 times too fast. Its 20 activation energies are off by 7 kJ/mol (42%), which missed. In that order CCSD(T), which lacks that Ti case, is off by 6%, 16%, elevenfold, eightfold and 21%. Four more cases have no calculated rate. Nearly all the rates are of silanes and germanes, and none is of Mo, W, Ru, Rh or Ir, nor of an exchange between centres, a silylation, an addition to an oxo or a transfer of O.", "In 47 random cases with a rate, most of them small, a separate search from other random starts gave one over ten times higher in 1 (2%), by 300,000 times, and over ten times lower in 2.", "DFT refines only the potential's lowest saddle for a stage, unless that fails. "], "molecules": {"Ir(CH3O)2F4": {"spin": "quartet", "other_spins_over_it_kJ_mol": {"doublet, as one determinant that mixes spins (⟨S²⟩ is 1.39 in ωB97M-V), so the pure spin's gap can be far from this": {"ωB97M-V": 21.6, "PW6B95-D3(BJ)": 23.6, "PBE0-D3(BJ)": 28.1, "r²SCAN-D4": 25.4}}, "reacting_bonds": ["Ir–F 1.87 Å, order 0.83"], "charges_e": ["Ir +0.71"], "dipole_D": 2.69, "symmetry_number": 2}, "CH3OH": {"spin": "singlet", "reacting_bonds": ["H–O 0.96 Å, order 0.98"], "dipole_D": 1.78, "symmetry_number": 1}, "Ir(CH3O)3F3": {"spin": "quartet", "other_spins_over_it_kJ_mol": {"doublet, as one determinant that mixes spins (⟨S²⟩ is 1.59 in ωB97M-V), so the pure spin's gap can be far from this": {"ωB97M-V": 16.6, "PW6B95-D3(BJ)": 14.1, "PBE0-D3(BJ)": 17.5, "r²SCAN-D4": 19.7}}, "reacting_bonds": ["Ir–O 1.87 Å, order 1.06"], "charges_e": ["Ir +0.71"], "dipole_D": 3.41, "symmetry_number": 3}, "HF": {"spin": "singlet", "reacting_bonds": ["H–F 0.93 Å, order 0.97"], "dipole_D": 1.9, "symmetry_number": 1}}, "reaction_enthalpy_at_298_K_kJ_mol": {"ωB97M-V": -27.0, "PW6B95-D3(BJ)": -30.4, "PBE0-D3(BJ)": -30.3, "r²SCAN-D4": -28.2, "range": "3.4 kJ/mol, 12% of their mean size", "signs": "agree"}, "of_which_zero_point_kJ_mol": -3.8, "reaction_entropy_at_298_K_J_mol_K": -19.1, "ωB97M-V_reaction_free_energy_at_1_bar_kJ_mol": {"100 °C": -19.4, "200 °C": -16.9, "300 °C": -14.4, "400 °C": -11.9}, "paths": [{"whole_spin": "quartet", "tries": 260, "path": "The lowest found. A lower one may exist.", "stages": [{"saddle_between": "the reactants' complex and the products' complex, by descents on the potential, whose saddle is like this one", "imaginary_mode_cm-1": "144i", "enthalpy_over_the_free_reactants_at_298_K_kJ_mol": {"ωB97M-V": 106.0, "PW6B95-D3(BJ)": 118.8, "PBE0-D3(BJ)": 131.1, "r²SCAN-D4": 158.0, "range": "52.0 kJ/mol, 40% of their mean size", "signs": "agree"}, "of_which_zero_point_kJ_mol": -9.1, "entropy_at_298_K_J_mol_K": -141.0, "parting": ["Ir–F 2.80 Å, order 0.15", "H–O 1.75 Å, order 0.04"], "forming": ["Ir–O 2.83 Å, order 0.09", "H–F 0.94 Å, order 0.92"], "charge_on_the_first_reactants_atoms_e": -0.29, "spin_on_them": 2.0, "structure_Å": "Ir 0.00 0.00 0.00; C 1.48 0.67 2.35; H 2.27 1.09 1.70; H 1.92 0.23 3.25; H 0.79 1.48 2.61; O 0.79 -0.35 1.66; C 0.69 -1.94 -1.98; H 1.57 -1.32 -2.24; H 0.93 -3.01 -2.11; H -0.15 -1.64 -2.63; O 0.35 -1.73 -0.62; F -0.93 0.34 -1.65; F -1.61 -1.81 1.41; F 1.54 0.73 -0.73; F -0.50 1.74 0.67; C -3.30 1.29 -0.17; H -2.99 1.27 -1.24; H -2.71 2.15 0.22; H -4.38 1.42 -0.04; O -2.80 0.17 0.41; H -2.39 -1.32 1.25"}], "lowest_complexes_found": [{"what": "the products' complex", "enthalpy_over_the_free_reactants_at_298_K_kJ_mol": {"ωB97M-V": -63.7, "PW6B95-D3(BJ)": -65.8, "PBE0-D3(BJ)": -65.8, "r²SCAN-D4": -66.6, "range": "2.9 kJ/mol, 4% of their mean size", "signs": "agree"}, "entropy_at_298_K_J_mol_K": -149.1, "parting": ["Ir–F 3.70 Å, order 0.03", "H–O 2.88 Å, order 0.00"], "forming": ["Ir–O 1.87 Å, order 1.07", "H–F 0.95 Å, order 0.91"], "charge_on_the_first_reactants_atoms_e": -0.19, "spin_on_them": 2.5}]}], "rates": {"°C": [100, 200, 300, 400], "log10_rate_constant_cm3_per_molecule_and_s": {"ωB97M-V": [-28.7, -25.5, -23.4, -21.8], "PW6B95-D3(BJ)": [-30.5, -26.9, -24.5, -22.8], "PBE0-D3(BJ)": [-32.2, -28.3, -25.7, -23.8], "r²SCAN-D4": [-36.0, -31.2, -28.1, -25.9], "range": [7.3, 5.7, 4.7, 4.1]}, "ωB97M-V_log10_chance_per_collision": [-19.3, -16.2, -14.1, -12.6], "ωB97M-V_limited_at_300_°C_by": "a saddle", "ωB97M-V_tunnelling_factor_at_the_highest_saddle": [1.0, 1.0, 1.0, 1.0]}, "doubts": ["An open 5d shell has strong spin–orbit coupling, which is left out, and can move these energies by tens of kJ/mol."], "run_times": ["search over shapes, conformers and spins, with the learned potential OrbMol-v2, 4 runs (2 to 19 atoms): 12 to 186 s each on 4 vCPUs (AMD EPYC, Intel Xeon).", "ωB97X-D3(BJ) relaxations and vibrations, and single points in four functionals, in PySCF, 2 runs (15 to 19 atoms): 6,197 to 11,028 s each on 16 vCPUs (AMD EPYC, Intel Xeon).", "ωB97X-D3(BJ) relaxations and vibrations, and single points in four functionals, in PySCF, 2 runs (2 to 6 atoms): 10 to 31 s each on 4 vCPUs (AMD EPYC).", "search for a reaction's path, with the learned potential OrbMol-v2, 2 runs (21 atoms): 1,015 to 1,193 s each on 16 vCPUs (AMD EPYC).", "ωB97X-D3(BJ) saddle search and vibrations, and single points in four functionals, in PySCF (21 atoms): 5,791 s on 16 vCPUs (AMD EPYC).", "ωB97X-D3(BJ) relaxation of a complex, its vibrations, and single points in four functionals, in PySCF (21 atoms): 5,427 s on 16 vCPUs (Intel Xeon).", "ωB97X-D3(BJ) relaxation of a complex, in PySCF (21 atoms): 1,989 s on 16 vCPUs (AMD EPYC)."]}